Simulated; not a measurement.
{"series": "Thermal ALD from Rh(acac)(cod) and Al(CH3)3", "what_changes": "the film or its face", "about": "These values are gathered from the members' own records, and the series may have further members that aren't given here. A pair of members is compared in the methods that have both. The methods disagree on it if two put it in opposite orders, each by more than any stated margin, and it's otherwise too close to tell if one is within that margin. Signs are counted likewise. A percentage is null where the mean size is within the margin. Agreement between methods doesn't show that they're right.", "quantities": [{"quantity": "the lowest temperature at which one dose of the precursor by itself leaves a C atom a nm² in broken ligands, in K", "methods_and_checks": ["Our own mean-field simulations of thermal ALD on one face of the film, every 25 °C from 50 to 650 °C, with rate constants from plane-wave DFT: rev-vdW-DF2's structures and vibrations, and each functional's single points. Doses are 10 Pa of the precursor for 2 s and 100 Pa of each co-reactant for 10 s. optB88-vdW is close kin to rev-vdW-DF2, and RPBE has no dispersion, which can give a molecule a false barrier to landing. The model has only the film's own surface and buries free carbon only where a quantity says so, so it can miss the decomposition that ends a real window. It assumes that by-products never return, so that an uphill cycle can run, that a dose of Si or B limits itself, and that just one layer of a compound film can react in a cycle, and mixes freely. It also assumes that H and a co-reactant's own species don't crowd the precursor's, though in DFT's layers they do. Many windows rest on that, so a note gives rev-vdW-DF2's value with shared crowding where it differs. Each cycle has its own list of steps, whose choice can change a carbon-bearing precursor's growth hundreds of times, and decide whether there is any. A full layer can jam, since a step's products need their whole size in it, which can give a false lack of growth. Growth can be very sensitive to those sizes: making one residue 7% smaller cut one cycle's a hundredfold, and giving fragments that differ only in H their own sizes, in place of one, moved some onsets by over 200 K, in several functionals alike. Growth counts as the film's where it's near its composition, the precursor doesn't go on depositing with its residues, and no one foreign solid stays favoured, with over one atom a nm² of its foreign elements on the face, through all the doses (in unlimited growth, the precursor's) of the last cycle, or of most of the last ones where they swing. One usually is after some dose, so a real film may be impure. Growth doesn't count as self-limited where a longer dose of the precursor, or of a co-reactant with Al or Zn, was found to raise the deposit steeply, to several layers. All four functionals put every checked deposition from a halide, a carbonyl or RuO4 too far uphill, by about half of its enthalpy's mean size, so a lack of growth, or etching, may be false even where they agree. This model missed our pass mark against published processes (70% of each outcome right, and temperatures within 50 K, better than guessing their median and 75% in order). So did an earlier version, whose cases guided its changes. It ran at its own doses, on flat faces, and is fitted to no case, but wasn't built blind to any. Growth counted, self-limited or not, at any temperature that the paper tried, unless one foreign solid stayed favoured. The figures are rev-vdW-DF2's. Its new cases are too few for a pass. Of 6 processes that grew the metal, it grew it in 3, but all of those are just old cases with one more dose. In 6 that grew an oxide or a nitride, it grew no metal, but nothing else either. For 7 precursors, its temperatures of decomposition were a mean 219 K from the published ones (42% of the absolute temperature; +162 K with its sign), or 120 K (23%; +40 K) if their carbon can become graphite, against 85 K for guessing their median. Many of the published ones are only upper bounds, and one is disputed. On the old cases, which are no test of the changes, it grew the metal in 19 of the 24 that did (RPBE in 4, and rev-vdW-DF2 in 2 if every adsorbate crowds every other), and wrongly in 3 of the 11 that didn't. It was off by 78 K (16%; +58 K) in 18 lowest reported temperatures of growth, against 47 K for guessing, and by 267 K (50%; +255 K) in 8 of decomposition, or 126 K (24%; +37 K) with graphite, against 86 K. Temperatures outside 50 to 650 °C count as those ends, and without graphite 9 of the 15 precursors didn't decompose below 650 °C. Most of the processes that grew the metal burn the ligands of Ru, Rh or Ir, and none confirms the model's growth from a chloride, or of a silicide or an aluminide. The model also missed our pass mark on published processes for Co, Cu, Ni, Pt, W and four nitrides, with no silicide or aluminide among them. They were listed beforehand, but the model was then changed after runs on closely related cycles, and a few weren't calculated. In rev-vdW-DF2 it grew the metal in 13 of 15 that did (7 if every adsorbate crowds every other, and 4 in RPBE), though two of those were only a Cu precursor's own decomposition. The count stayed at 13 until more of nitrogen's steps were added, which made it 14, but that came after these results had been seen, so the gain is no test. It grew the metal in just 2 of 12 more that had been set aside as poorer tests. It grew a conducting nitride in 2 of 10 that did, and only from 450 °C. Of 28 that gave an oxide, another nitride or nothing, it wrongly grew the conductor in 11 (4 with that crowding), and nothing in 14. With O₂ or O₃ as the only co-reactant, all 12 processes of Co, Cu, Ni and W really gave oxides, but it gave the metal in 7. It was off by a mean 122 K (23% of the absolute temperature; +89 K with its sign) in 11 lowest reported temperatures of growth, most of all on the nitrides, against 79 K for guessing their median. In 11 temperatures of decomposition, many only bounds and none on Cu or Ni, it was off by 264 K (51%; +264 K), or 135 K (26%; +84 K) with graphite, against 66 K. Those figures count as 650 °C the 2 that didn't grow below that, and the 7 that didn't decompose (1 with graphite)."], "members": [{"member": "Rh(100)", "note": "None up to 923 K in RPBE. Perhaps lower in rev-vdW-DF2, r²SCAN+rVV10 and optB88-vdW. The precursor's carbon has no sink in the model's main runs, so any that stays shuts the face, and limits the growth by assumption. A lack of deposition by the precursor alone, or a window's upper end, is therefore no sign that it's stable. In the other limit, if its carbon can also become graphite with no barrier, which may be too easy, the precursor alone first goes on depositing at 275 °C in rev-vdW-DF2. Only bare C atoms and chains become graphite, so any other fragments can jam the face, and delay that by over 100 K.", "rev-vdW-DF2": 323.0, "r²SCAN+rVV10": 323.0, "optB88-vdW": 323.0}, {"member": "Rh(111)", "note": "None up to 923 K in RPBE. Perhaps lower in rev-vdW-DF2, r²SCAN+rVV10 and optB88-vdW. The precursor's carbon has no sink in the model's main runs, so any that stays shuts the face, and limits the growth by assumption. A lack of deposition by the precursor alone, or a window's upper end, is therefore no sign that it's stable. In the other limit, if its carbon can also become graphite with no barrier, which may be too easy, the precursor alone first goes on depositing at 375 °C in rev-vdW-DF2. Only bare C atoms and chains become graphite, so any other fragments can jam the face, and delay that by over 100 K.", "rev-vdW-DF2": 323.0, "r²SCAN+rVV10": 323.0, "optB88-vdW": 323.0}, {"member": "Rh(211)", "note": "Perhaps lower in rev-vdW-DF2, r²SCAN+rVV10, optB88-vdW and RPBE. In the model all sites are alike, and each fragment and top has the best place that was found, so on this face every site can act as the step's edge, and the terraces have no paths of their own. As the precursor lands, a ligand already lets go of much of its hold on the metal, so its binding includes that, and its first barriers aren't those of the whole molecule. Whether a search finds such a form is partly chance, and can make similar precursors' binding differ by over 2 eV. The precursor's carbon has no sink in the model's main runs, so any that stays shuts the face, and limits the growth by assumption. A lack of deposition by the precursor alone, or a window's upper end, is therefore no sign that it's stable. In the other limit, if its carbon can also become graphite with no barrier, which may be too easy, the precursor alone first goes on depositing at 275 °C in rev-vdW-DF2. Only bare C atoms and chains become graphite, so any other fragments can jam the face, and delay that by over 100 K.", "rev-vdW-DF2": 323.0, "r²SCAN+rVV10": 323.0, "optB88-vdW": 323.0, "RPBE": 323.0}], "agreement": {"margin": 25.0, "all methods but RPBE": {"on_each_member's_sign": {"agree": 3, "disagree": 0}, "on_each_pair's_order": {"agree": 0, "disagree": 0, "too_close_to_tell": 3}}, "all methods": {"on_each_member's_sign": {"agree": 3, "disagree": 0}, "on_each_pair's_order": {"agree": 0, "disagree": 0, "too_close_to_tell": 3}}, "r²SCAN+rVV10 against rev-vdW-DF2": {"on_each_member's_sign": {"agree": 3, "disagree": 0}, "on_each_pair's_order": {"agree": 0, "disagree": 0, "too_close_to_tell": 3}, "mean_difference": 0.0, "mean_absolute_difference_as_percent_of_the_mean_size": 0.0, "mean_absolute_difference_in_changes_between_members_as_percent_of_their_mean_size": null}, "optB88-vdW against rev-vdW-DF2": {"on_each_member's_sign": {"agree": 3, "disagree": 0}, "on_each_pair's_order": {"agree": 0, "disagree": 0, "too_close_to_tell": 3}, "mean_difference": 0.0, "mean_absolute_difference_as_percent_of_the_mean_size": 0.0, "mean_absolute_difference_in_changes_between_members_as_percent_of_their_mean_size": null}}}, {"quantity": "the lowest temperature at which the precursor by itself goes on depositing if its carbon can also become graphite with no barrier, in K", "methods_and_checks": ["Our own mean-field simulations of thermal ALD on one face of the film, every 25 °C from 50 to 650 °C, with rate constants from plane-wave DFT: rev-vdW-DF2's structures and vibrations, and each functional's single points. Doses are 10 Pa of the precursor for 2 s and 100 Pa of each co-reactant for 10 s. optB88-vdW is close kin to rev-vdW-DF2, and RPBE has no dispersion, which can give a molecule a false barrier to landing. The model has only the film's own surface and buries free carbon only where a quantity says so, so it can miss the decomposition that ends a real window. It assumes that by-products never return, so that an uphill cycle can run, that a dose of Si or B limits itself, and that just one layer of a compound film can react in a cycle, and mixes freely. It also assumes that H and a co-reactant's own species don't crowd the precursor's, though in DFT's layers they do. Many windows rest on that, so a note gives rev-vdW-DF2's value with shared crowding where it differs. Each cycle has its own list of steps, whose choice can change a carbon-bearing precursor's growth hundreds of times, and decide whether there is any. A full layer can jam, since a step's products need their whole size in it, which can give a false lack of growth. Growth can be very sensitive to those sizes: making one residue 7% smaller cut one cycle's a hundredfold, and giving fragments that differ only in H their own sizes, in place of one, moved some onsets by over 200 K, in several functionals alike. Growth counts as the film's where it's near its composition, the precursor doesn't go on depositing with its residues, and no one foreign solid stays favoured, with over one atom a nm² of its foreign elements on the face, through all the doses (in unlimited growth, the precursor's) of the last cycle, or of most of the last ones where they swing. One usually is after some dose, so a real film may be impure. Growth doesn't count as self-limited where a longer dose of the precursor, or of a co-reactant with Al or Zn, was found to raise the deposit steeply, to several layers. All four functionals put every checked deposition from a halide, a carbonyl or RuO4 too far uphill, by about half of its enthalpy's mean size, so a lack of growth, or etching, may be false even where they agree. This model missed our pass mark against published processes (70% of each outcome right, and temperatures within 50 K, better than guessing their median and 75% in order). So did an earlier version, whose cases guided its changes. It ran at its own doses, on flat faces, and is fitted to no case, but wasn't built blind to any. Growth counted, self-limited or not, at any temperature that the paper tried, unless one foreign solid stayed favoured. The figures are rev-vdW-DF2's. Its new cases are too few for a pass. Of 6 processes that grew the metal, it grew it in 3, but all of those are just old cases with one more dose. In 6 that grew an oxide or a nitride, it grew no metal, but nothing else either. For 7 precursors, its temperatures of decomposition were a mean 219 K from the published ones (42% of the absolute temperature; +162 K with its sign), or 120 K (23%; +40 K) if their carbon can become graphite, against 85 K for guessing their median. Many of the published ones are only upper bounds, and one is disputed. On the old cases, which are no test of the changes, it grew the metal in 19 of the 24 that did (RPBE in 4, and rev-vdW-DF2 in 2 if every adsorbate crowds every other), and wrongly in 3 of the 11 that didn't. It was off by 78 K (16%; +58 K) in 18 lowest reported temperatures of growth, against 47 K for guessing, and by 267 K (50%; +255 K) in 8 of decomposition, or 126 K (24%; +37 K) with graphite, against 86 K. Temperatures outside 50 to 650 °C count as those ends, and without graphite 9 of the 15 precursors didn't decompose below 650 °C. Most of the processes that grew the metal burn the ligands of Ru, Rh or Ir, and none confirms the model's growth from a chloride, or of a silicide or an aluminide. The model also missed our pass mark on published processes for Co, Cu, Ni, Pt, W and four nitrides, with no silicide or aluminide among them. They were listed beforehand, but the model was then changed after runs on closely related cycles, and a few weren't calculated. In rev-vdW-DF2 it grew the metal in 13 of 15 that did (7 if every adsorbate crowds every other, and 4 in RPBE), though two of those were only a Cu precursor's own decomposition. The count stayed at 13 until more of nitrogen's steps were added, which made it 14, but that came after these results had been seen, so the gain is no test. It grew the metal in just 2 of 12 more that had been set aside as poorer tests. It grew a conducting nitride in 2 of 10 that did, and only from 450 °C. Of 28 that gave an oxide, another nitride or nothing, it wrongly grew the conductor in 11 (4 with that crowding), and nothing in 14. With O₂ or O₃ as the only co-reactant, all 12 processes of Co, Cu, Ni and W really gave oxides, but it gave the metal in 7. It was off by a mean 122 K (23% of the absolute temperature; +89 K with its sign) in 11 lowest reported temperatures of growth, most of all on the nitrides, against 79 K for guessing their median. In 11 temperatures of decomposition, many only bounds and none on Cu or Ni, it was off by 264 K (51%; +264 K), or 135 K (26%; +84 K) with graphite, against 66 K. Those figures count as 650 °C the 2 that didn't grow below that, and the 7 that didn't decompose (1 with graphite)."], "members": [{"member": "Rh(100)", "note": "No temperature can be given in RPBE. The precursor's carbon has no sink in the model's main runs, so any that stays shuts the face, and limits the growth by assumption. A lack of deposition by the precursor alone, or a window's upper end, is therefore no sign that it's stable. In the other limit, if its carbon can also become graphite with no barrier, which may be too easy, the precursor alone first goes on depositing at 275 °C in rev-vdW-DF2. Only bare C atoms and chains become graphite, so any other fragments can jam the face, and delay that by over 100 K.", "rev-vdW-DF2": 548.0, "r²SCAN+rVV10": 598.0, "optB88-vdW": 548.0}, {"member": "Rh(111)", "note": "No temperature can be given in RPBE. The precursor's carbon has no sink in the model's main runs, so any that stays shuts the face, and limits the growth by assumption. A lack of deposition by the precursor alone, or a window's upper end, is therefore no sign that it's stable. In the other limit, if its carbon can also become graphite with no barrier, which may be too easy, the precursor alone first goes on depositing at 375 °C in rev-vdW-DF2. Only bare C atoms and chains become graphite, so any other fragments can jam the face, and delay that by over 100 K.", "rev-vdW-DF2": 648.0, "r²SCAN+rVV10": 673.0, "optB88-vdW": 723.0}, {"member": "Rh(211)", "note": "No temperature can be given in RPBE. In the model all sites are alike, and each fragment and top has the best place that was found, so on this face every site can act as the step's edge, and the terraces have no paths of their own. As the precursor lands, a ligand already lets go of much of its hold on the metal, so its binding includes that, and its first barriers aren't those of the whole molecule. Whether a search finds such a form is partly chance, and can make similar precursors' binding differ by over 2 eV. The precursor's carbon has no sink in the model's main runs, so any that stays shuts the face, and limits the growth by assumption. A lack of deposition by the precursor alone, or a window's upper end, is therefore no sign that it's stable. In the other limit, if its carbon can also become graphite with no barrier, which may be too easy, the precursor alone first goes on depositing at 275 °C in rev-vdW-DF2. Only bare C atoms and chains become graphite, so any other fragments can jam the face, and delay that by over 100 K.", "rev-vdW-DF2": 548.0, "r²SCAN+rVV10": 623.0, "optB88-vdW": 523.0}], "agreement": {"margin": 25.0, "all methods": {"on_each_member's_sign": {"agree": 3, "disagree": 0}, "on_each_pair's_order": {"agree": 2, "disagree": 0, "too_close_to_tell": 1}}, "r²SCAN+rVV10 against rev-vdW-DF2": {"on_each_member's_sign": {"agree": 3, "disagree": 0}, "on_each_pair's_order": {"agree": 2, "disagree": 0, "too_close_to_tell": 1}, "mean_difference": 50.0, "mean_absolute_difference_as_percent_of_the_mean_size": 8.6, "mean_absolute_difference_in_changes_between_members_as_percent_of_their_mean_size": 50.0}, "optB88-vdW against rev-vdW-DF2": {"on_each_member's_sign": {"agree": 3, "disagree": 0}, "on_each_pair's_order": {"agree": 2, "disagree": 0, "too_close_to_tell": 1}, "mean_difference": 16.7, "mean_absolute_difference_as_percent_of_the_mean_size": 5.7, "mean_absolute_difference_in_changes_between_members_as_percent_of_their_mean_size": 100.0}}}, {"quantity": "the width of the film's window of self-limited growth up to 400 °C, in K (25 for each temperature in it)", "methods_and_checks": ["Our own mean-field simulations of thermal ALD on one face of the film, every 25 °C from 50 to 650 °C, with rate constants from plane-wave DFT: rev-vdW-DF2's structures and vibrations, and each functional's single points. Doses are 10 Pa of the precursor for 2 s and 100 Pa of each co-reactant for 10 s. optB88-vdW is close kin to rev-vdW-DF2, and RPBE has no dispersion, which can give a molecule a false barrier to landing. The model has only the film's own surface and buries free carbon only where a quantity says so, so it can miss the decomposition that ends a real window. It assumes that by-products never return, so that an uphill cycle can run, that a dose of Si or B limits itself, and that just one layer of a compound film can react in a cycle, and mixes freely. It also assumes that H and a co-reactant's own species don't crowd the precursor's, though in DFT's layers they do. Many windows rest on that, so a note gives rev-vdW-DF2's value with shared crowding where it differs. Each cycle has its own list of steps, whose choice can change a carbon-bearing precursor's growth hundreds of times, and decide whether there is any. A full layer can jam, since a step's products need their whole size in it, which can give a false lack of growth. Growth can be very sensitive to those sizes: making one residue 7% smaller cut one cycle's a hundredfold, and giving fragments that differ only in H their own sizes, in place of one, moved some onsets by over 200 K, in several functionals alike. Growth counts as the film's where it's near its composition, the precursor doesn't go on depositing with its residues, and no one foreign solid stays favoured, with over one atom a nm² of its foreign elements on the face, through all the doses (in unlimited growth, the precursor's) of the last cycle, or of most of the last ones where they swing. One usually is after some dose, so a real film may be impure. Growth doesn't count as self-limited where a longer dose of the precursor, or of a co-reactant with Al or Zn, was found to raise the deposit steeply, to several layers. All four functionals put every checked deposition from a halide, a carbonyl or RuO4 too far uphill, by about half of its enthalpy's mean size, so a lack of growth, or etching, may be false even where they agree. This model missed our pass mark against published processes (70% of each outcome right, and temperatures within 50 K, better than guessing their median and 75% in order). So did an earlier version, whose cases guided its changes. It ran at its own doses, on flat faces, and is fitted to no case, but wasn't built blind to any. Growth counted, self-limited or not, at any temperature that the paper tried, unless one foreign solid stayed favoured. The figures are rev-vdW-DF2's. Its new cases are too few for a pass. Of 6 processes that grew the metal, it grew it in 3, but all of those are just old cases with one more dose. In 6 that grew an oxide or a nitride, it grew no metal, but nothing else either. For 7 precursors, its temperatures of decomposition were a mean 219 K from the published ones (42% of the absolute temperature; +162 K with its sign), or 120 K (23%; +40 K) if their carbon can become graphite, against 85 K for guessing their median. Many of the published ones are only upper bounds, and one is disputed. On the old cases, which are no test of the changes, it grew the metal in 19 of the 24 that did (RPBE in 4, and rev-vdW-DF2 in 2 if every adsorbate crowds every other), and wrongly in 3 of the 11 that didn't. It was off by 78 K (16%; +58 K) in 18 lowest reported temperatures of growth, against 47 K for guessing, and by 267 K (50%; +255 K) in 8 of decomposition, or 126 K (24%; +37 K) with graphite, against 86 K. Temperatures outside 50 to 650 °C count as those ends, and without graphite 9 of the 15 precursors didn't decompose below 650 °C. Most of the processes that grew the metal burn the ligands of Ru, Rh or Ir, and none confirms the model's growth from a chloride, or of a silicide or an aluminide. The model also missed our pass mark on published processes for Co, Cu, Ni, Pt, W and four nitrides, with no silicide or aluminide among them. They were listed beforehand, but the model was then changed after runs on closely related cycles, and a few weren't calculated. In rev-vdW-DF2 it grew the metal in 13 of 15 that did (7 if every adsorbate crowds every other, and 4 in RPBE), though two of those were only a Cu precursor's own decomposition. The count stayed at 13 until more of nitrogen's steps were added, which made it 14, but that came after these results had been seen, so the gain is no test. It grew the metal in just 2 of 12 more that had been set aside as poorer tests. It grew a conducting nitride in 2 of 10 that did, and only from 450 °C. Of 28 that gave an oxide, another nitride or nothing, it wrongly grew the conductor in 11 (4 with that crowding), and nothing in 14. With O₂ or O₃ as the only co-reactant, all 12 processes of Co, Cu, Ni and W really gave oxides, but it gave the metal in 7. It was off by a mean 122 K (23% of the absolute temperature; +89 K with its sign) in 11 lowest reported temperatures of growth, most of all on the nitrides, against 79 K for guessing their median. In 11 temperatures of decomposition, many only bounds and none on Cu or Ni, it was off by 264 K (51%; +264 K), or 135 K (26%; +84 K) with graphite, against 66 K. Those figures count as 650 °C the 2 that didn't grow below that, and the 7 that didn't decompose (1 with graphite)."], "members": [{"member": "Rh(100)", "note": "The precursor's carbon has no sink in the model's main runs, so any that stays shuts the face, and limits the growth by assumption. A lack of deposition by the precursor alone, or a window's upper end, is therefore no sign that it's stable. In the other limit, if its carbon can also become graphite with no barrier, which may be too easy, the precursor alone first goes on depositing at 275 °C in rev-vdW-DF2. Only bare C atoms and chains become graphite, so any other fragments can jam the face, and delay that by over 100 K.", "rev-vdW-DF2": 0.0, "r²SCAN+rVV10": 0.0, "optB88-vdW": 0.0, "RPBE": 0.0}, {"member": "Rh(111)", "note": "The precursor's carbon has no sink in the model's main runs, so any that stays shuts the face, and limits the growth by assumption. A lack of deposition by the precursor alone, or a window's upper end, is therefore no sign that it's stable. In the other limit, if its carbon can also become graphite with no barrier, which may be too easy, the precursor alone first goes on depositing at 375 °C in rev-vdW-DF2. Only bare C atoms and chains become graphite, so any other fragments can jam the face, and delay that by over 100 K.", "rev-vdW-DF2": 0.0, "r²SCAN+rVV10": 0.0, "optB88-vdW": 0.0, "RPBE": 0.0}, {"member": "Rh(211)", "note": "In the model all sites are alike, and each fragment and top has the best place that was found, so on this face every site can act as the step's edge, and the terraces have no paths of their own. As the precursor lands, a ligand already lets go of much of its hold on the metal, so its binding includes that, and its first barriers aren't those of the whole molecule. Whether a search finds such a form is partly chance, and can make similar precursors' binding differ by over 2 eV. The precursor's carbon has no sink in the model's main runs, so any that stays shuts the face, and limits the growth by assumption. A lack of deposition by the precursor alone, or a window's upper end, is therefore no sign that it's stable. In the other limit, if its carbon can also become graphite with no barrier, which may be too easy, the precursor alone first goes on depositing at 275 °C in rev-vdW-DF2. Only bare C atoms and chains become graphite, so any other fragments can jam the face, and delay that by over 100 K.", "rev-vdW-DF2": 0.0, "r²SCAN+rVV10": 0.0, "optB88-vdW": 0.0, "RPBE": 0.0}], "agreement": {"margin": 25.0, "all methods but RPBE": {"on_each_member's_sign": {"agree": 0, "disagree": 0, "too_close_to_tell": 3}, "on_each_pair's_order": {"agree": 0, "disagree": 0, "too_close_to_tell": 3}}, "all methods": {"on_each_member's_sign": {"agree": 0, "disagree": 0, "too_close_to_tell": 3}, "on_each_pair's_order": {"agree": 0, "disagree": 0, "too_close_to_tell": 3}}, "r²SCAN+rVV10 against rev-vdW-DF2": {"on_each_member's_sign": {"agree": 0, "disagree": 0, "too_close_to_tell": 3}, "on_each_pair's_order": {"agree": 0, "disagree": 0, "too_close_to_tell": 3}, "mean_difference": 0.0, "mean_absolute_difference_as_percent_of_the_mean_size": null, "mean_absolute_difference_in_changes_between_members_as_percent_of_their_mean_size": null}, "optB88-vdW against rev-vdW-DF2": {"on_each_member's_sign": {"agree": 0, "disagree": 0, "too_close_to_tell": 3}, "on_each_pair's_order": {"agree": 0, "disagree": 0, "too_close_to_tell": 3}, "mean_difference": 0.0, "mean_absolute_difference_as_percent_of_the_mean_size": null, "mean_absolute_difference_in_changes_between_members_as_percent_of_their_mean_size": null}, "RPBE against rev-vdW-DF2": {"on_each_member's_sign": {"agree": 0, "disagree": 0, "too_close_to_tell": 3}, "on_each_pair's_order": {"agree": 0, "disagree": 0, "too_close_to_tell": 3}, "mean_difference": 0.0, "mean_absolute_difference_as_percent_of_the_mean_size": null, "mean_absolute_difference_in_changes_between_members_as_percent_of_their_mean_size": null}}}]}